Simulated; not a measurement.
{"material": "Pmn2₁ AgCu₂PS₄(010) on I4/mmm Sr₃Ti₂O₇(001)", "family": "junctions of semiconductors and insulators", "design": {"substrate": "Sr3Ti2O7", "film": "AgCu2PS4", "fit": 1}, "method": "One abrupt interface between two stoichiometric slabs in vacuum, at 0 K, with the film strained to the substrate. Indices are on the axes of each space group's standard setting. Each crystal was relaxed beforehand in r²SCAN+rVV10 in VASP. The learned potential PET-MAD ranked its faces and endings, and with D3 chose the arrangement, and but for magnetic metals and some other magnets set the film's thinning and inner displacements and each slab's far face, which DFT holds as they are. r²SCAN+rVV10 in our DFT code (PAW, 480 eV, dipole correction) relaxed up to 6 Å on each side of the interface, and the same atoms of each slab alone, for up to three pairs of endings. The values are those of the pair with the highest work of separation less the cost of its two cuts, which is the potential's less what the bare slabs gain in DFT. Band edges are those of the unstrained bulk crystals in HSE06, plus any spin–orbit shift from r²SCAN in VASP, lined up by the atoms' potentials in each slab's middle, and followed to the interface along any field there.", "check_against_measurements": {"summary": "The valence offsets were compared with published measurements on 103 pairs, whatever face was measured, and the conduction offsets on 40, many of them derived from measured gaps. They were 0.91 and 0.93 eV off (root mean square). Half of the valence offsets were within 0.38 eV, but 19 missed by over 1 eV, and the worst by 3.9 eV. Sorted afterwards, those with a face that is said to be made neutral by a partly filled plane, or with a warning of a field, did no better than predicting no change, and those with a gap of over 6 eV were about 1.2 eV off. The work and the dipole are unchecked. About a fifth of the library was added after this comparison: most of its magnets, ordered alloys and semimetals, every crystal of over 24 atoms, and those with Pr, Nd or a noble gas.", "properties": {"valence offset": {"bar": "missed, with a mean error in a change of 0.92 eV, against a bar of 0.35 and 1.76 for predicting no change", "least_change_taken_as_resolved": "0.95 eV"}, "conduction offset": {"bar": "missed, with a mean error in a change of 0.70 eV, against a bar of 0.35 and 1.42 for predicting no change", "least_change_taken_as_resolved": "0.95 eV"}}}, "known_limit": "Our DFT code often warns that a k-mesh, which is shifted off Γ, lacks the crystal's symmetry. For 107 bulk crystals with that warning, the HSE06 gaps were within 0.1 eV of VASP's. Its effect on the slabs is untested.", "warnings": ["Nothing tests how far the two crystals would react in time, or whether this interface could be grown. Other faces, endings or oxygen contents can give very different values."], "caution": "Some of these results are doubtful; see the notes after them.", "substrate": {"formula": "Sr3Ti2O7", "space_group": "I4/mmm", "lattice_lengths_A": [3.896, 3.896, 20.329], "face": "(001)", "cells_in_the_ending": 1, "outer_planes_before_relaxing": "SrO, TiO₂ at 2.0 Å", "on_the_relaxed_bare_face": "each element's outermost atom lies at a depth of 0.0 Å for O, 0.2 Å for Sr and 1.9 Å for Ti", "hse06_gap_eV": 3.45, "r2scan_rvv10_gap_without_spin_orbit_coupling_eV": 2.35, "spin_orbit_coupling_included": true, "bare_ionisation_energy_eV": 4.76, "bare_electron_affinity_eV": 1.31}, "film": {"formula": "AgCu2PS4", "space_group": "Pmn2_1", "lattice_lengths_A": [7.581, 6.244, 6.148], "face": "(010)", "cells_in_the_ending": 1, "outer_planes_before_relaxing": "Cu₂S₂, PS at 0.8 Å, AgS at 1.2 Å, AgS at 3.0 Å", "on_the_relaxed_bare_face": "each element's outermost atom lies at a depth of 0.0 Å for S, 0.9 Å for Cu, 1.0 Å for P and 1.2 Å for Ag", "note": "The lattice lengths are the unstrained crystal's, and the bare levels the strained film's.", "hse06_gap_eV": 2.49, "r2scan_rvv10_gap_without_spin_orbit_coupling_eV": 1.58, "spin_orbit_coupling_included": true, "bare_ionisation_energy_eV": 5.92, "bare_electron_affinity_eV": 3.43}, "fit": "2 cells of AgCu₂PS₄(010) on 6 of Sr₃Ti₂O₇(001), with [100] along [010], in 91.1 Å² and 240 atoms; the film is strained by +2.8% and −4.9% in the plane and +0.8% along its normal", "values": {"valence_offset_eV": 0.21, "conduction_offset_eV": -0.75, "work_of_separation_J_per_m2": 0.54, "shortest_distance_across_A": 1.79, "interface_dipole_eV": 1.37, "alignment": "straddling (type I), with the lower conduction edge in AgCu₂PS₄ and the higher valence edge in AgCu₂PS₄"}, "standard_errors": {}, "definitions": {"valence_offset_eV": "The film's valence edge less the substrate's.", "conduction_offset_eV": "The film's conduction edge less the substrate's.", "work_of_separation_J_per_m2": "The energy to part the interface into two relaxed slabs, with the film still strained.", "shortest_distance_across_A": "The shortest distance between an atom of the substrate and one of the film.", "interface_dipole_eV": "How far joining raises the film's levels against the substrate's, from where a common vacuum level puts them."}, "search": ["the learned potential PET-MAD, with D3's dispersion, relaxed 32 placings, and has a work of separation of 0.66 J/m² for this one", "Sr₃Ti₂O₇ ends, before relaxing and in one cell of its face, in SrO, TiO₂ at 2.0 Å", "AgCu₂PS₄ ends, before relaxing and in one cell of its face, in Cu₂S₂, PS at 0.8 Å, AgS at 1.2 Å, AgS at 3.0 Å"], "other_endings": [], "bonding": "shortest distance across 1.79 Å (Cu–O, the film's atom first); contacts within 1.17 times their covalent radii and 0.7 Å of both atoms' shortest: Cu–O 1.1 per nm² at 1.79 Å, S–Sr 5.5 per nm² at 3.00–3.45 Å, Cu–Sr 2.2 per nm² at 3.68–3.69 Å", "structure": {"cell_A": [[7.792, 0.0, 0.0], [0.0, 11.688, 0.0], [0.0, 0.0, 51.2]], "symbols": "O Sr Ti O O Sr O O O Ti Sr O O Sr Ti O O Sr O O O Ti Sr O O Sr Ti O O Sr O O O Ti Sr O O Sr Ti O O Sr O O O Ti Sr O O Sr Ti O O Sr O O O Ti Sr O O Sr Ti O O Sr O O O Ti Sr O O Sr Ti O O Sr O O O Ti Sr O O Sr Ti O O Sr O O O Ti Sr O O Sr Ti O O Sr O O O Ti Sr O O Sr Ti O O Sr O O O Ti Sr O O Sr Ti O O Sr O O O Ti Sr O O Sr Ti O O Sr O O O Ti Sr O S S Cu Cu S P Ag S S Ag P S Cu Cu S S S S Cu Cu S P Ag S S Ag P S Cu Cu S S S S Cu Cu S P Ag S S Ag P S Cu Cu S S S S Cu Cu S P Ag S S Ag P S Cu Cu S S S S Cu Cu S P Ag S S Ag P S Cu Cu S S S S Cu Cu S P Ag S S Ag P S Cu Cu S S", "substrate_atoms": 144, "positions_from_the_learned_potential_A": [[3.89, 3.89, 6.82], [1.96, 1.95, 7.02], [0.01, 0.0, 8.73], [3.89, 1.95, 8.77], [1.95, 3.89, 8.77], [1.95, 1.95, 10.75], [7.79, 11.69, 10.74], [0.0, 1.95, 12.68], [1.95, 0.0, 12.68], [0.0, 0.0, 12.71], [1.95, 1.95, 14.47], [0.0, 0.0, 14.66], [1.95, 1.95, 16.95], [0.0, 0.0, 17.14], [1.95, 1.95, 18.91], [1.95, 3.9, 18.94], [3.9, 1.95, 18.94], [7.76, 0.03, 20.89], [1.95, 1.92, 20.86], [1.95, 11.67, 22.9], [0.01, 1.95, 22.81], [1.94, 1.97, 22.9], [7.77, 0.02, 24.62], [1.94, 2.02, 24.77], [3.89, 7.79, 6.82], [1.96, 5.85, 7.02], [0.01, 3.9, 8.73], [3.89, 5.84, 8.77], [1.95, 7.79, 8.77], [1.95, 5.85, 10.75], [7.79, 3.89, 10.74], [0.0, 5.84, 12.68], [1.95, 3.9, 12.68], [0.0, 3.9, 12.71], [1.95, 5.84, 14.47], [0.0, 3.9, 14.66], [1.95, 5.84, 16.95], [0.0, 3.9, 17.14], [1.95, 5.84, 18.91], [1.95, 7.79, 18.94], [3.9, 5.84, 18.94], [0.0, 3.9, 20.89], [1.96, 5.89, 20.86], [1.95, 3.9, 22.78], [0.01, 5.85, 22.8], [1.94, 5.84, 22.91], [7.78, 3.91, 24.67], [1.91, 5.77, 24.77], [3.89, 11.68, 6.82], [1.96, 9.74, 7.02], [0.01, 7.79, 8.73], [3.89, 9.74, 8.77], [1.95, 11.69, 8.77], [1.95, 9.74, 10.75], [7.79, 7.79, 10.74], [0.0, 9.74, 12.68], [1.95, 7.79, 12.68], [0.0, 7.79, 12.71], [1.95, 9.74, 14.47], [0.0, 7.79, 14.66], [1.95, 9.74, 16.95], [0.0, 7.79, 17.14], [1.95, 9.74, 18.91], [1.95, 11.69, 18.94], [3.9, 9.74, 18.94], [7.76, 7.76, 20.89], [1.95, 9.72, 20.92], [1.96, 7.81, 22.95], [0.03, 9.73, 22.87], [1.94, 9.73, 22.8], [7.74, 7.76, 24.7], [1.96, 9.77, 25.0], [7.79, 3.89, 6.82], [5.85, 1.95, 7.02], [3.9, 0.0, 8.73], [7.79, 1.95, 8.77], [5.84, 3.89, 8.77], [5.85, 1.95, 10.75], [3.89, 11.69, 10.74], [3.9, 1.95, 12.68], [5.84, 0.0, 12.68], [3.9, 0.0, 12.71], [5.84, 1.95, 14.47], [3.9, 0.0, 14.66], [5.84, 1.95, 16.95], [3.9, 0.0, 17.14], [5.84, 1.95, 18.91], [5.84, 3.9, 18.94], [7.79, 1.95, 18.94], [3.92, 0.03, 20.89], [5.84, 1.94, 20.85], [5.85, 11.68, 22.82], [3.9, 1.95, 22.82], [5.84, 1.96, 22.89], [3.91, 0.03, 24.61], [5.86, 1.96, 24.74], [7.79, 7.79, 6.82], [5.85, 5.85, 7.02], [3.9, 3.9, 8.73], [7.79, 5.84, 8.77], [5.84, 7.79, 8.77], [5.85, 5.85, 10.75], [3.89, 3.89, 10.74], [3.9, 5.84, 12.68], [5.84, 3.9, 12.68], [3.9, 3.9, 12.71], [5.84, 5.84, 14.47], [3.9, 3.9, 14.66], [5.84, 5.84, 16.95], [3.9, 3.9, 17.14], [5.84, 5.84, 18.91], [5.84, 7.79, 18.94], [7.79, 5.84, 18.94], [3.89, 3.9, 20.89], [5.83, 5.85, 20.85], [5.85, 3.9, 22.82], [3.89, 5.85, 22.85], [5.84, 5.84, 22.88], [3.89, 3.88, 24.64], [5.87, 5.89, 24.72], [7.79, 11.68, 6.82], [5.85, 9.74, 7.02], [3.9, 7.79, 8.73], [7.79, 9.74, 8.77], [5.84, 11.69, 8.77], [5.85, 9.74, 10.75], [3.89, 7.79, 10.74], [3.9, 9.74, 12.68], [5.84, 7.79, 12.68], [3.9, 7.79, 12.71], [5.84, 9.74, 14.47], [3.9, 7.79, 14.66], [5.84, 9.74, 16.95], [3.9, 7.79, 17.14], [5.84, 9.74, 18.91], [5.84, 11.69, 18.94], [7.79, 9.74, 18.94], [3.92, 7.76, 20.89], [5.85, 9.75, 20.85], [5.84, 7.8, 22.79], [3.88, 9.74, 22.89], [5.84, 9.73, 22.91], [3.94, 7.77, 24.71], [5.87, 9.7, 24.74], [7.77, 8.59, 44.38], [3.33, 8.59, 44.38], [7.5, 6.58, 43.46], [3.57, 6.58, 43.46], [1.64, 5.5, 43.76], [1.65, 9.29, 43.43], [5.55, 3.19, 43.18], [5.54, 5.74, 42.84], [1.65, 8.84, 41.35], [1.64, 6.33, 41.28], [5.54, 6.35, 40.85], [5.54, 8.4, 40.68], [7.57, 3.42, 40.17], [3.52, 3.42, 40.16], [7.26, 5.65, 39.95], [3.82, 5.65, 39.95], [7.76, 8.58, 37.97], [3.35, 8.6, 37.95], [7.44, 6.36, 37.8], [3.64, 6.37, 37.8], [1.63, 5.5, 37.22], [1.65, 9.3, 37.01], [5.56, 3.41, 36.83], [5.54, 5.88, 36.65], [1.64, 8.81, 34.99], [1.66, 6.33, 34.82], [5.54, 6.38, 34.63], [5.53, 8.43, 34.43], [7.54, 3.45, 33.85], [3.54, 3.44, 33.84], [7.25, 5.68, 33.69], [3.86, 5.67, 33.68], [7.74, 8.63, 31.65], [3.36, 8.62, 31.63], [7.41, 6.4, 31.53], [3.65, 6.37, 31.46], [1.62, 5.48, 31.03], [1.65, 9.33, 30.73], [5.51, 3.44, 30.39], [5.57, 5.95, 30.3], [1.57, 8.64, 28.73], [2.11, 6.22, 28.7], [5.69, 6.36, 28.24], [5.44, 8.34, 27.81], [7.38, 3.59, 28.24], [3.59, 3.63, 28.23], [7.47, 5.67, 27.5], [4.01, 5.58, 27.27], [7.77, 2.75, 44.38], [3.33, 2.75, 44.38], [7.5, 0.74, 43.46], [3.57, 0.74, 43.46], [1.64, 11.34, 43.76], [1.65, 3.45, 43.43], [5.55, 9.03, 43.18], [5.54, 11.59, 42.84], [1.65, 3.0, 41.35], [1.64, 0.48, 41.28], [5.54, 0.5, 40.85], [5.54, 2.56, 40.68], [7.57, 9.26, 40.17], [3.52, 9.26, 40.16], [7.26, 11.49, 39.95], [3.82, 11.5, 39.95], [7.76, 2.74, 37.97], [3.35, 2.75, 37.95], [7.44, 0.52, 37.8], [3.64, 0.52, 37.8], [1.63, 11.35, 37.22], [1.65, 3.46, 37.01], [5.56, 9.25, 36.83], [5.54, 0.04, 36.65], [1.64, 2.96, 34.99], [1.66, 0.48, 34.82], [5.54, 0.54, 34.63], [5.53, 2.58, 34.43], [7.54, 9.29, 33.85], [3.54, 9.29, 33.84], [7.25, 11.52, 33.69], [3.86, 11.51, 33.68], [7.69, 2.74, 31.69], [3.35, 2.74, 31.69], [7.47, 0.51, 31.54], [3.65, 0.5, 31.52], [1.65, 11.37, 30.88], [1.62, 3.43, 30.82], [5.54, 9.22, 30.28], [5.56, 0.06, 30.43], [1.61, 2.86, 28.81], [1.91, 0.4, 28.4], [5.57, 0.48, 28.39], [5.49, 2.52, 27.94], [7.35, 9.33, 28.1], [1.91, 9.63, 26.82], [7.34, 11.51, 27.58], [4.01, 11.21, 27.52]], "relaxed_positions_A": [[3.89, 3.89, 6.82], [1.96, 1.95, 7.02], [0.01, 0.0, 8.73], [3.89, 1.95, 8.77], [1.95, 3.89, 8.77], [1.95, 1.95, 10.75], [7.79, 11.69, 10.74], [0.0, 1.95, 12.68], [1.95, 0.0, 12.68], [0.0, 0.0, 12.71], [1.95, 1.95, 14.47], [0.0, 0.0, 14.66], [1.95, 1.95, 16.95], [0.0, 0.0, 17.14], [1.95, 1.95, 18.91], [1.95, 3.9, 18.94], [3.9, 1.95, 18.94], [7.75, 0.04, 20.88], [1.95, 1.91, 20.88], [1.95, 11.66, 22.93], [0.0, 1.95, 22.83], [1.94, 1.96, 22.9], [7.77, 0.02, 24.62], [1.95, 2.02, 24.79], [3.89, 7.79, 6.82], [1.96, 5.85, 7.02], [0.01, 3.9, 8.73], [3.89, 5.84, 8.77], [1.95, 7.79, 8.77], [1.95, 5.85, 10.75], [7.79, 3.89, 10.74], [0.0, 5.84, 12.68], [1.95, 3.9, 12.68], [0.0, 3.9, 12.71], [1.95, 5.84, 14.47], [0.0, 3.9, 14.66], [1.95, 5.84, 16.95], [0.0, 3.9, 17.14], [1.95, 5.84, 18.91], [1.95, 7.79, 18.94], [3.9, 5.84, 18.94], [-0.0, 3.9, 20.88], [1.95, 5.89, 20.88], [1.95, 3.9, 22.79], [0.0, 5.85, 22.82], [1.95, 5.84, 22.91], [7.79, 3.91, 24.64], [1.91, 5.77, 24.79], [3.89, 11.68, 6.82], [1.96, 9.74, 7.02], [0.01, 7.79, 8.73], [3.89, 9.74, 8.77], [1.95, 11.69, 8.77], [1.95, 9.74, 10.75], [7.79, 7.79, 10.74], [0.0, 9.74, 12.68], [1.95, 7.79, 12.68], [0.0, 7.79, 12.71], [1.95, 9.74, 14.47], [0.0, 7.79, 14.66], [1.95, 9.74, 16.95], [0.0, 7.79, 17.14], [1.95, 9.74, 18.91], [1.95, 11.69, 18.94], [3.9, 9.74, 18.94], [7.76, 7.75, 20.88], [1.95, 9.73, 20.93], [1.95, 7.82, 22.96], [0.03, 9.73, 22.9], [1.95, 9.73, 22.77], [7.76, 7.75, 24.67], [1.95, 9.76, 25.11], [7.79, 3.89, 6.82], [5.85, 1.95, 7.02], [3.9, 0.0, 8.73], [7.79, 1.95, 8.77], [5.84, 3.89, 8.77], [5.85, 1.95, 10.75], [3.89, 11.69, 10.74], [3.9, 1.95, 12.68], [5.84, 0.0, 12.68], [3.9, 0.0, 12.71], [5.84, 1.95, 14.47], [3.9, 0.0, 14.66], [5.84, 1.95, 16.95], [3.9, 0.0, 17.14], [5.84, 1.95, 18.91], [5.84, 3.9, 18.94], [7.79, 1.95, 18.94], [3.93, 0.04, 20.88], [5.84, 1.94, 20.86], [5.85, 11.68, 22.83], [3.89, 1.95, 22.83], [5.85, 1.96, 22.89], [3.91, 0.03, 24.62], [5.85, 1.96, 24.76], [7.79, 7.79, 6.82], [5.85, 5.85, 7.02], [3.9, 3.9, 8.73], [7.79, 5.84, 8.77], [5.84, 7.79, 8.77], [5.85, 5.85, 10.75], [3.89, 3.89, 10.74], [3.9, 5.84, 12.68], [5.84, 3.9, 12.68], [3.9, 3.9, 12.71], [5.84, 5.84, 14.47], [3.9, 3.9, 14.66], [5.84, 5.84, 16.95], [3.9, 3.9, 17.14], [5.84, 5.84, 18.91], [5.84, 7.79, 18.94], [7.79, 5.84, 18.94], [3.9, 3.9, 20.88], [5.84, 5.85, 20.86], [5.85, 3.9, 22.82], [3.89, 5.85, 22.84], [5.84, 5.84, 22.88], [3.9, 3.89, 24.62], [5.85, 5.88, 24.74], [7.79, 11.68, 6.82], [5.85, 9.74, 7.02], [3.9, 7.79, 8.73], [7.79, 9.74, 8.77], [5.84, 11.69, 8.77], [5.85, 9.74, 10.75], [3.89, 7.79, 10.74], [3.9, 9.74, 12.68], [5.84, 7.79, 12.68], [3.9, 7.79, 12.71], [5.84, 9.74, 14.47], [3.9, 7.79, 14.66], [5.84, 9.74, 16.95], [3.9, 7.79, 17.14], [5.84, 9.74, 18.91], [5.84, 11.69, 18.94], [7.79, 9.74, 18.94], [3.93, 7.75, 20.88], [5.84, 9.75, 20.87], [5.84, 7.8, 22.8], [3.87, 9.74, 22.91], [5.84, 9.73, 22.91], [3.94, 7.77, 24.69], [5.86, 9.7, 24.76], [7.78, 8.62, 44.45], [3.33, 8.62, 44.45], [7.51, 6.62, 43.53], [3.58, 6.61, 43.53], [1.65, 5.53, 43.83], [1.66, 9.32, 43.5], [5.56, 3.22, 43.24], [5.55, 5.78, 42.91], [1.66, 8.87, 41.42], [1.65, 6.36, 41.35], [5.55, 6.38, 40.91], [5.55, 8.43, 40.75], [7.57, 3.45, 40.24], [3.53, 3.45, 40.23], [7.27, 5.68, 40.02], [3.83, 5.68, 40.02], [7.77, 8.62, 38.04], [3.36, 8.63, 38.02], [7.45, 6.4, 37.87], [3.65, 6.4, 37.87], [1.64, 5.54, 37.29], [1.66, 9.34, 37.08], [5.57, 3.44, 36.9], [5.55, 5.92, 36.72], [1.65, 8.84, 35.06], [1.67, 6.36, 34.89], [5.55, 6.42, 34.7], [5.54, 8.46, 34.5], [7.55, 3.48, 33.92], [3.55, 3.48, 33.91], [7.25, 5.71, 33.76], [3.87, 5.7, 33.75], [7.72, 8.65, 31.73], [3.37, 8.63, 31.71], [7.44, 6.42, 31.58], [3.68, 6.39, 31.53], [1.65, 5.51, 31.07], [1.65, 9.34, 30.8], [5.51, 3.39, 30.45], [5.58, 5.9, 30.38], [1.56, 8.64, 28.8], [1.97, 6.19, 28.62], [5.66, 6.33, 28.31], [5.4, 8.32, 27.93], [7.39, 3.57, 28.29], [3.61, 3.57, 28.28], [7.43, 5.65, 27.52], [3.98, 5.55, 27.34], [7.78, 2.78, 44.45], [3.33, 2.78, 44.45], [7.51, 0.77, 43.53], [3.58, 0.77, 43.53], [1.65, 11.37, 43.83], [1.66, 3.48, 43.5], [5.56, 9.07, 43.24], [5.55, 11.62, 42.91], [1.66, 3.03, 41.42], [1.65, 0.51, 41.35], [5.55, 0.54, 40.91], [5.55, 2.59, 40.75], [7.57, 9.29, 40.24], [3.53, 9.29, 40.23], [7.27, 11.52, 40.02], [3.83, 11.53, 40.02], [7.77, 2.77, 38.04], [3.36, 2.78, 38.02], [7.45, 0.55, 37.87], [3.65, 0.56, 37.87], [1.64, 11.38, 37.29], [1.66, 3.49, 37.08], [5.57, 9.28, 36.9], [5.55, 0.07, 36.72], [1.65, 3.0, 35.06], [1.67, 0.52, 34.89], [5.55, 0.57, 34.7], [5.54, 2.62, 34.5], [7.55, 9.33, 33.92], [3.55, 9.32, 33.91], [7.25, 11.55, 33.76], [3.87, 11.54, 33.75], [7.7, 2.78, 31.77], [3.36, 2.76, 31.76], [7.47, 0.55, 31.59], [3.66, 0.54, 31.56], [1.66, 11.38, 30.98], [1.64, 3.46, 30.88], [5.52, 9.19, 30.37], [5.58, 0.04, 30.49], [1.61, 2.84, 28.88], [1.94, 0.37, 28.47], [5.59, 0.45, 28.45], [5.51, 2.5, 28.01], [7.32, 9.31, 28.16], [1.9, 9.61, 26.89], [7.36, 11.48, 27.65], [4.03, 11.19, 27.57]], "largest_force_eV_per_A": 0.075}, "notes_on_the_results": {"warnings": ["The joined cell has rearranged, moving an atom of Cu in AgCu₂PS₄ by 1.8 Å, and another search could end elsewhere.", "The crystals have begun to react or mix, and the values include that. These atoms have lost at least half of their shortest bonds to their own crystal, and are bonded to the other: 1 S of AgCu₂PS₄ (from Cu to Sr)."]}, "run_times": ["structure search with the learned potential PET-MAD and D3 (240 atoms): 601 s on 16 vCPUs (AMD EPYC).", "r²SCAN+rVV10 potentials and edges of a bulk crystal in our DFT code, 2 runs (12 to 16 atoms): 9 s each on 16 vCPUs (AMD EPYC).", "HSE06 band edges of a bulk crystal in our DFT code, 2 runs (12 to 16 atoms): 14 to 15 s each on 16 vCPUs (AMD EPYC).", "r²SCAN+rVV10 relaxation of a slab in our DFT code, 3 runs (96 to 240 atoms): 82 to 2,163 s each on 16 vCPUs (Intel Xeon).", "r²SCAN+rVV10 single point of a slab in our DFT code, 3 runs (96 to 240 atoms): 108 to 459 s each on 16 vCPUs (Intel Xeon)."]}